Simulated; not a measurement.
{"material": "Pm-3m CoGa(110) on P2₁/m Y₂S₃(10-1)", "family": "metals on semiconductors and insulators", "design": {"substrate": "Y2S3", "film": "CoGa", "fit": 1}, "method": "One abrupt interface between two stoichiometric slabs in vacuum, at 0 K, with the film strained to the substrate. Indices are on the axes of each space group's standard setting. Each crystal was relaxed beforehand in r²SCAN+rVV10 in VASP. The learned potential PET-MAD ranked its faces and endings, and with D3 chose the arrangement, and but for magnetic metals and some other magnets set the film's thinning and inner displacements and each slab's far face, which DFT holds as they are. r²SCAN+rVV10 in our DFT code (PAW, 480 eV, dipole correction) relaxed up to 6 Å on each side of the interface, and the same atoms of each slab alone, for up to three pairs of endings. The values are those of the pair with the highest work of separation less the cost of its two cuts, which is the potential's less what the bare slabs gain in DFT. Band edges are those of the unstrained bulk crystals in HSE06, plus any spin–orbit shift from r²SCAN in VASP, lined up by the atoms' potentials in each slab's middle, and followed to the interface along any field there.", "check_against_measurements": {"summary": "The barriers were compared with published measurements on 249 pairs, whatever face was measured and with a pair's two barriers related by its measured gap, and were 0.45 eV off for electrons and 0.53 for holes (root mean square), with the largest misses on wide gaps. Their differences between two substrates under one metal beat predicting none, though for electrons only narrowly without the gaps of over 5 eV, but those between two metals on one substrate didn't: they were 0.44 eV off against 0.38, though 70% of those measured at 0.2 eV or more had the right sign. The works were compared with those of 62 pairs, mostly from liquid drops on ceramics or glass and then raised by 28% (the median by which the solid metals' calculated surface energies exceed their liquids' measured surface tensions), and were 0.76 J/m² too high on average, most of all on nitrides, SiC and diamond, and their differences were worse than predicting none (1.04 against 0.54 J/m²). The dipole is unchecked. Where two metals' barriers were calculated to differ by 0.65 eV or more, the measured difference was typically a third of that, so a ranking of metals is the calculation's, and may not hold in real contacts. The 25 electron barriers that were calculated at 0.6 eV or less, with 1.5 eV or more for holes, were 0.5 eV too low on average. About a fifth of the library was added after this comparison: most of its magnets, ordered alloys and semimetals, every crystal of over 24 atoms, and those with Pr, Nd or a noble gas. Eleven electron barriers with those metals, seven of them Cr's, were then 0.77 eV off, or 0.43 without Cr on BN, which was 2.2 eV too low. Three more were stopped unfinished.", "properties": {"electron barrier": {"bar": "missed, with an error in a change of substrate of 0.63 eV, against a bar of 0.40 and 1.31 for predicting no change", "least_change_taken_as_resolved": "0.65 eV"}, "hole barrier": {"bar": "missed, with an error in a change of substrate of 0.80 eV, against a bar of 0.40 and 1.71 for predicting no change", "least_change_taken_as_resolved": "0.8 eV"}}, "failed": {"a barrier's change between two metals on one substrate": "an error of 0.44 eV, against a bar of 0.40 and 0.38 for predicting no change", "work of separation": "an error in a change of 1.04 J/m², against a bar of 0.45 and 0.54 for predicting no change"}}, "known_limit": "Against measurements of liquid metals on crystals with a gap, this method's works of separation did worse than predicting no change. They are those of ideal, clean faces, and can be many times the measured ones, above all on diamond, SiC and nitrides.", "warnings": ["CoGa is taken to have no magnetic order, and so has no spin here, whether or not r²SCAN would give it a moment.", "Only those faces of Y₂S₃ that have small cells were tried, so it may have one of lower energy.", "Nothing tests how far the two crystals would react in time, or whether this interface could be grown. Other faces, endings or oxygen contents can give very different values."], "caution": "Some of these results are doubtful; see the notes after them.", "substrate": {"formula": "Y2S3", "space_group": "P2_1/m", "lattice_lengths_A": [10.176, 4.015, 17.565], "face": "(10-1)", "cells_in_the_ending": 1, "outer_planes_before_relaxing": "S, Y at 0.7 Å, YS at 1.6 Å, S at 2.3 Å (the cut goes through a plane of S₂, and leaves it partly filled, with S)", "on_the_relaxed_bare_face": "each element's outermost atom lies at a depth of 0.0 Å for S and 1.2 Å for Y", "hse06_gap_eV": 2.34, "r2scan_rvv10_gap_without_spin_orbit_coupling_eV": 1.82, "spin_orbit_coupling_included": true, "bare_ionisation_energy_eV": 5.69, "bare_electron_affinity_eV": 3.34}, "film": {"formula": "CoGa", "space_group": "Pm-3m", "lattice_lengths_A": [2.836, 2.836, 2.836], "face": "(110)", "cells_in_the_ending": 1, "outer_planes_before_relaxing": "CoGa, CoGa at 2.0 Å", "on_the_relaxed_bare_face": "each element's outermost atom lies at a depth of 0.0 Å for Ga and 0.3 Å for Co", "note": "The lattice lengths are the unstrained crystal's, and the bare levels the strained film's.", "bare_work_function_eV": 4.97}, "fit": "7 cells of CoGa(110) on 1 of Y₂S₃(10-1), with [1-10] along [010], in 76.0 Å² and 144 atoms; the film is strained by +0.1% and −4.7% in the plane and +2.2% along its normal", "values": {"electron_barrier_eV": 1.03, "hole_barrier_eV": 1.32, "work_of_separation_J_per_m2": 0.73, "shortest_distance_across_A": 2.22, "interface_dipole_eV": 0.6}, "standard_errors": {"work_of_separation_J_per_m2": 0.06, "electron_barrier_eV": 0.36, "hole_barrier_eV": 0.36, "interface_dipole_eV": 0.39}, "definitions": {"electron_barrier_eV": "The substrate's conduction edge less the Fermi level.", "hole_barrier_eV": "The Fermi level less the substrate's valence edge.", "work_of_separation_J_per_m2": "The energy to part the interface into two relaxed slabs, with the film still strained.", "shortest_distance_across_A": "The shortest distance between an atom of the substrate and one of the film.", "interface_dipole_eV": "How far joining raises the film's levels against the substrate's, from where a common vacuum level puts them.", "standard_errors": "Rough allowances for tied endings, a field in a slab, charge in r²SCAN's bands or a semimetal's gap on the k-mesh. They aren't statistical, and leave out the method's own error."}, "search": ["the learned potential PET-MAD, with D3's dispersion, relaxed 32 placings of 2 pairs of endings, and has a work of separation of 0.77 J/m² for this one", "Y₂S₃ ends, before relaxing and in one cell of its face, in S, Y at 0.7 Å, YS at 1.6 Å, S at 2.3 Å (the cut goes through a plane of S₂, and leaves it partly filled, with S)", "CoGa ends, before relaxing and in one cell of its face, in CoGa, CoGa at 2.0 Å"], "other_endings": ["in the same DFT with Y₂S₃ ending in YS, S at 0.5 Å, Y at 1.6 Å, YS₂ at 2.2 Å, which ranks 0.00 J/m² behind: electron barrier 0.30 eV, hole barrier 2.04 eV, dipole +1.37 eV and work of separation 0.85 J/m², with a bare ionisation energy of 5.63 eV for Y₂S₃ and Co–S nearest across (its joined cell's furthest atom, of S, moved 1.62 Å; less sure, for a rearranged joined cell)", "another pair of endings ties with the first, in this ranking or in the potential's alone, so its values could have come first"], "bonding": "shortest distance across 2.22 Å (Co–S, the film's atom first); contacts within 1.17 times their covalent radii and 0.7 Å of both atoms' shortest: Co–S 2.6 per nm² at 2.22–2.27 Å, Co–Y 1.3 per nm² at 2.86 Å, Ga–Y 2.6 per nm² at 3.26–3.34 Å", "structure": {"cell_A": [[4.015, 0.0, 0.0], [0.0, 18.925, 0.0], [0.0, 0.0, 48.0]], "symbols": "S Y S Y S S Y S Y S S Y S Y S S Y S Y S S Y S Y S S S Y Y S S Y Y S S S Y S Y S S Y S Y S S Y S Y S S Y S Y S S Y S Y S Co Ga Co Ga Co Ga Co Ga Co Ga Co Ga Co Ga Co Ga Co Ga Co Ga Co Ga Co Ga Co Ga Co Ga Co Ga Co Ga Co Ga Co Ga Co Ga Co Ga Co Ga Co Ga Co Ga Co Ga Co Ga Co Ga Co Ga Co Ga Co Ga Co Ga Co Ga Co Ga Co Ga Co Ga Co Ga Co Ga Co Ga Co Ga Co Ga Co Ga Co Ga Co Ga", "substrate_atoms": 60, "positions_from_the_learned_potential_A": [[3.01, 8.59, 7.25], [3.01, 6.22, 8.48], [1.0, 12.21, 8.82], [1.0, 9.53, 8.76], [1.0, 6.96, 9.86], [3.01, 3.94, 9.67], [3.01, 12.55, 10.51], [3.01, 9.79, 10.8], [1.0, 4.54, 11.45], [3.01, 15.09, 11.6], [1.0, 0.49, 11.97], [1.0, 16.68, 12.53], [1.0, 12.19, 12.59], [1.0, 9.43, 12.77], [1.0, 6.77, 13.04], [3.01, 3.96, 13.24], [3.01, 1.28, 13.57], [3.01, 17.58, 14.21], [3.01, 13.37, 14.12], [3.01, 9.44, 14.53], [1.0, 14.94, 14.78], [3.01, 6.49, 14.82], [1.0, 1.4, 15.68], [1.0, 17.44, 16.1], [1.0, 7.47, 16.53], [3.01, 12.19, 16.57], [3.01, 4.61, 16.93], [3.01, 9.35, 17.3], [3.01, 2.01, 17.6], [3.01, 18.23, 17.7], [1.0, 15.57, 18.13], [1.0, 12.87, 18.23], [1.0, 5.53, 18.53], [1.0, 10.27, 18.9], [1.0, 2.69, 19.26], [3.01, 7.41, 19.3], [3.01, 16.37, 19.73], [3.01, 13.47, 20.15], [1.0, 8.39, 21.01], [3.01, 18.86, 21.05], [1.0, 5.44, 21.3], [1.0, 1.48, 21.69], [1.0, 16.22, 21.64], [1.01, 13.56, 22.27], [1.02, 10.88, 22.56], [3.01, 8.09, 22.85], [3.01, 5.46, 23.0], [3.01, 2.7, 23.22], [3.01, 17.09, 23.31], [3.02, 14.4, 23.86], [1.0, 18.73, 24.24], [3.03, 10.32, 24.43], [0.99, 5.17, 24.98], [1.0, 2.33, 25.25], [1.03, 11.12, 26.05], [3.06, 8.11, 26.33], [2.98, 5.42, 26.85], [3.01, 2.72, 26.95], [1.06, 9.15, 27.71], [0.97, 6.05, 28.55], [3.13, 12.78, 40.43], [1.12, 14.14, 40.75], [1.12, 12.78, 38.48], [3.13, 14.14, 38.51], [3.13, 12.78, 36.46], [1.13, 14.14, 36.48], [1.13, 12.78, 34.45], [3.13, 14.13, 34.42], [3.13, 12.78, 32.42], [1.13, 14.13, 32.4], [1.13, 12.78, 30.46], [3.14, 14.14, 30.16], [3.13, 15.49, 40.43], [1.12, 16.84, 40.75], [1.12, 15.49, 38.48], [3.13, 16.84, 38.51], [3.13, 15.49, 36.46], [1.13, 16.84, 36.48], [1.13, 15.48, 34.45], [3.13, 16.83, 34.42], [3.13, 15.48, 32.43], [1.13, 16.83, 32.4], [1.13, 15.49, 30.47], [3.14, 16.83, 30.15], [3.13, 18.19, 40.43], [1.12, 0.62, 40.75], [1.12, 18.19, 38.48], [3.13, 0.62, 38.51], [3.13, 18.19, 36.46], [1.13, 0.62, 36.48], [1.13, 18.19, 34.46], [3.13, 0.61, 34.43], [3.14, 18.18, 32.43], [1.13, 0.61, 32.41], [1.14, 18.19, 30.48], [3.15, 0.59, 30.15], [3.13, 1.97, 40.43], [1.12, 3.32, 40.75], [1.12, 1.97, 38.48], [3.13, 3.32, 38.51], [3.13, 1.97, 36.46], [1.13, 3.32, 36.48], [1.13, 1.97, 34.45], [3.13, 3.31, 34.44], [3.14, 1.96, 32.43], [1.13, 3.32, 32.38], [1.14, 1.95, 30.48], [3.16, 3.27, 30.17], [3.13, 4.67, 40.43], [1.12, 6.03, 40.75], [1.12, 4.67, 38.48], [3.13, 6.02, 38.51], [3.13, 4.67, 36.46], [1.13, 6.02, 36.48], [1.12, 4.67, 34.45], [3.13, 6.03, 34.44], [3.13, 4.65, 32.45], [1.12, 6.02, 32.41], [1.18, 4.7, 30.36], [3.15, 6.02, 30.48], [3.13, 7.38, 40.43], [1.12, 8.73, 40.75], [1.12, 7.38, 38.48], [3.13, 8.73, 38.51], [3.13, 7.38, 36.46], [1.13, 8.73, 36.48], [1.12, 7.38, 34.44], [3.13, 8.74, 34.44], [3.13, 7.4, 32.44], [1.12, 8.74, 32.38], [1.16, 7.36, 30.36], [3.14, 8.78, 30.26], [3.13, 10.08, 40.43], [1.12, 11.43, 40.75], [1.12, 10.08, 38.48], [3.13, 11.43, 38.51], [3.13, 10.08, 36.46], [1.13, 11.43, 36.48], [1.12, 10.08, 34.45], [3.13, 11.44, 34.43], [3.13, 10.09, 32.43], [1.12, 11.44, 32.4], [1.12, 10.1, 30.42], [3.13, 11.45, 30.08]], "relaxed_positions_A": [[3.01, 8.59, 7.25], [3.01, 6.22, 8.48], [1.0, 12.21, 8.82], [1.0, 9.53, 8.76], [1.0, 6.96, 9.86], [3.01, 3.94, 9.67], [3.01, 12.55, 10.51], [3.01, 9.79, 10.8], [1.0, 4.54, 11.45], [3.01, 15.09, 11.6], [1.0, 0.49, 11.97], [1.0, 16.68, 12.53], [1.0, 12.19, 12.59], [1.0, 9.43, 12.77], [1.0, 6.77, 13.04], [3.01, 3.96, 13.24], [3.01, 1.28, 13.57], [3.01, 17.58, 14.21], [3.01, 13.37, 14.12], [3.01, 9.44, 14.53], [1.0, 14.94, 14.78], [3.01, 6.49, 14.82], [1.0, 1.4, 15.68], [1.0, 17.44, 16.1], [1.0, 7.47, 16.53], [3.01, 12.19, 16.57], [3.01, 4.61, 16.93], [3.01, 9.35, 17.3], [3.01, 2.01, 17.6], [3.01, 18.23, 17.7], [1.0, 15.57, 18.13], [1.0, 12.87, 18.23], [1.0, 5.53, 18.53], [1.0, 10.27, 18.9], [1.0, 2.69, 19.26], [3.01, 7.41, 19.3], [3.01, 16.37, 19.73], [3.01, 13.47, 20.15], [1.0, 8.39, 21.01], [3.01, 18.86, 21.05], [1.0, 5.44, 21.3], [1.0, 1.49, 21.7], [1.0, 16.21, 21.64], [1.01, 13.57, 22.27], [1.02, 10.88, 22.54], [3.01, 8.08, 22.85], [3.01, 5.45, 23.0], [3.01, 2.7, 23.24], [3.01, 17.1, 23.31], [3.01, 14.4, 23.87], [1.0, 18.73, 24.24], [3.03, 10.33, 24.42], [1.0, 5.17, 24.99], [1.0, 2.34, 25.26], [1.03, 11.17, 26.05], [3.06, 8.14, 26.34], [2.99, 5.42, 26.88], [3.01, 2.72, 26.95], [1.06, 9.2, 27.7], [0.98, 6.08, 28.55], [3.12, 12.78, 40.45], [1.12, 14.14, 40.77], [1.12, 12.78, 38.5], [3.13, 14.13, 38.53], [3.13, 12.78, 36.48], [1.12, 14.13, 36.5], [1.12, 12.79, 34.45], [3.13, 14.13, 34.42], [3.13, 12.78, 32.4], [1.13, 14.13, 32.38], [1.13, 12.77, 30.44], [3.14, 14.15, 30.14], [3.12, 15.49, 40.45], [1.12, 16.84, 40.77], [1.12, 15.48, 38.5], [3.13, 16.84, 38.53], [3.13, 15.49, 36.48], [1.12, 16.84, 36.5], [1.12, 15.48, 34.46], [3.13, 16.83, 34.43], [3.13, 15.49, 32.42], [1.13, 16.84, 32.4], [1.13, 15.5, 30.46], [3.14, 16.84, 30.12], [3.12, 18.19, 40.45], [1.12, 0.62, 40.77], [1.12, 18.19, 38.5], [3.13, 0.62, 38.53], [3.13, 18.19, 36.48], [1.12, 0.62, 36.5], [1.12, 18.18, 34.47], [3.13, 0.61, 34.43], [3.13, 18.18, 32.43], [1.13, 0.6, 32.4], [1.13, 18.18, 30.47], [3.14, 0.57, 30.12], [3.12, 1.97, 40.45], [1.12, 3.32, 40.77], [1.12, 1.97, 38.5], [3.13, 3.32, 38.53], [3.13, 1.97, 36.48], [1.12, 3.32, 36.5], [1.12, 1.97, 34.46], [3.13, 3.3, 34.44], [3.13, 1.96, 32.42], [1.12, 3.31, 32.36], [1.13, 1.93, 30.46], [3.15, 3.25, 30.14], [3.12, 4.67, 40.45], [1.12, 6.02, 40.77], [1.12, 4.67, 38.5], [3.13, 6.02, 38.53], [3.13, 4.67, 36.48], [1.12, 6.02, 36.5], [1.12, 4.66, 34.45], [3.13, 6.02, 34.45], [3.13, 4.65, 32.45], [1.12, 6.02, 32.41], [1.17, 4.71, 30.35], [3.15, 6.01, 30.47], [3.12, 7.38, 40.45], [1.12, 8.73, 40.77], [1.12, 7.37, 38.5], [3.13, 8.73, 38.53], [3.13, 7.37, 36.48], [1.12, 8.73, 36.5], [1.12, 7.38, 34.45], [3.13, 8.74, 34.44], [3.13, 7.4, 32.44], [1.12, 8.75, 32.37], [1.15, 7.35, 30.37], [3.13, 8.78, 30.28], [3.12, 10.08, 40.45], [1.12, 11.43, 40.77], [1.12, 10.08, 38.5], [3.13, 11.43, 38.53], [3.13, 10.08, 36.48], [1.12, 11.43, 36.5], [1.12, 10.08, 34.46], [3.13, 11.44, 34.43], [3.13, 10.09, 32.44], [1.12, 11.44, 32.39], [1.12, 10.12, 30.41], [3.13, 11.45, 30.05]], "largest_force_eV_per_A": 0.02}, "notes_on_the_results": {"warnings": ["Y₂S₃'s bare levels, and so the dipole, are those of its partly filled plane, and may be far from a real surface's. So may the line-up, where the crystals hardly bond."]}, "run_times": ["structure search with the learned potential PET-MAD and D3 (144 atoms): 249 s on 16 vCPUs (AMD EPYC).", "r²SCAN+rVV10 potentials and edges of a bulk crystal in our DFT code (30 atoms): 10 s on 16 vCPUs (AMD EPYC).", "HSE06 band edges of a bulk crystal in our DFT code (30 atoms): 9 s on 60 vCPUs (AMD EPYC).", "r²SCAN+rVV10 relaxation of a slab in our DFT code, 5 runs (60 to 144 atoms): 43 to 543 s each on 16 vCPUs (AMD EPYC, Intel Xeon).", "r²SCAN+rVV10 single point of a slab in our DFT code, 5 runs (60 to 144 atoms): 54 to 606 s each on 16 vCPUs (AMD EPYC, Intel Xeon)."]}